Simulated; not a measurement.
{"series": "Single impacts of Ar on Si₀.₅Ge₀.₅(100)-(2×1), with one Cl on each dimer atom, along the normal, aimed at point 2 of an evenly scattered sequence", "what_changes": "the impact's energy", "about": "These values are gathered from the members' own records, and the series may have further members that aren't given here. A pair of members is compared in the methods that have both. The methods disagree on it if two put it in opposite orders, each by more than any stated margin, and it's otherwise too close to tell if one is within that margin. Signs are counted likewise. A percentage is null where the mean size is within the margin. Agreement between methods doesn't show that they're right.", "quantities": [{"quantity": "the share of its energy that the projectile takes away, in %", "methods_and_checks": ["Each value is from one trajectory of a neutral atom into a slab at rest, by Born–Oppenheimer dynamics in VASP in the functional that is named. It hasn't been checked against measurements. The periodic cells are small, which can change what leaves and the damage. Such cells were tested against much larger ones with Ar, on a learned potential. Where either cell lost an atom off its top, both lost as many in about 70%. The counts of broken bonds differed by 28% of their mean. Bonds are judged by distance."], "members": [{"member": "25 eV", "note": "In r²SCAN: The Ar is reflected, and keeps 3.44 eV (13.8% of its energy). Nothing else leaves within 586 fs. No bond is left broken or new. Its own record lists a doubt.", "r²SCAN": 13.8}, {"member": "50 eV", "note": "In r²SCAN: The Ar hasn't left by the end, when it's 4.7 Å beneath the host's top, with 0.1 eV of kinetic energy. Nothing leaves within 574 fs. The impact reaches the slab's back, so the slab wasn't relaxed. Its own record lists a doubt.", "r²SCAN": 0.0}]}, {"quantity": "the projectile's greatest depth beneath the host's highest atom, in Å", "methods_and_checks": ["Each value is from one trajectory of a neutral atom into a slab at rest, by Born–Oppenheimer dynamics in VASP in the functional that is named. It hasn't been checked against measurements."], "members": [{"member": "25 eV", "note": "Its own record lists a doubt.", "r²SCAN": 2.22}, {"member": "50 eV", "note": "Its own record lists a doubt.", "r²SCAN": 5.55}]}, {"quantity": "the greatest kinetic energy of any of the slab's atoms, in eV", "methods_and_checks": ["Each value is from one trajectory of a neutral atom into a slab at rest, by Born–Oppenheimer dynamics in VASP in the functional that is named. It hasn't been checked against measurements."], "members": [{"member": "25 eV", "note": "Its own record lists a doubt.", "r²SCAN": 3.88}, {"member": "50 eV", "note": "Its own record lists a doubt.", "r²SCAN": 15.08}]}, {"quantity": "the potential energy at the step with the greatest force on the projectile, in eV", "methods_and_checks": ["Single points in VASP on structures from one r²SCAN trajectory for each member, counted from the slab at rest and the projectile far away. All the methods share those structures, and what an impact leaves is partly chance, so their agreement doesn't make a jump between members a trend. No such energy has been checked against a measurement."], "members": [{"member": "25 eV", "note": "Its own record lists a doubt.", "r²SCAN": 6.2, "r²SCAN+rVV10": 6.08, "PBEsol": 5.57, "RPBE": 6.45}, {"member": "50 eV", "note": "Its own record lists a doubt.", "r²SCAN": 28.07, "r²SCAN+rVV10": 27.78, "PBEsol": 26.11, "RPBE": 28.53}], "agreement": {"margin": 0.2, "all methods": {"on_each_member's_sign": {"agree": 2, "disagree": 0}, "on_each_pair's_order": {"agree": 1, "disagree": 0}}, "r²SCAN+rVV10 against r²SCAN": {"on_each_member's_sign": {"agree": 2, "disagree": 0}, "on_each_pair's_order": {"agree": 1, "disagree": 0}, "mean_difference": -0.205, "mean_absolute_difference_as_percent_of_the_mean_size": 1.2, "mean_absolute_difference_in_changes_between_members_as_percent_of_their_mean_size": 0.8}, "PBEsol against r²SCAN": {"on_each_member's_sign": {"agree": 2, "disagree": 0}, "on_each_pair's_order": {"agree": 1, "disagree": 0}, "mean_difference": -1.3, "mean_absolute_difference_as_percent_of_the_mean_size": 7.6, "mean_absolute_difference_in_changes_between_members_as_percent_of_their_mean_size": 6.1}, "RPBE against r²SCAN": {"on_each_member's_sign": {"agree": 2, "disagree": 0}, "on_each_pair's_order": {"agree": 1, "disagree": 0}, "mean_difference": 0.355, "mean_absolute_difference_as_percent_of_the_mean_size": 2.1, "mean_absolute_difference_in_changes_between_members_as_percent_of_their_mean_size": 1.0}}}]}